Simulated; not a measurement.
{"formula": "Ba6Rh5O15", "space_group": "R32", "property": "magnetic ground state among collinear orders", "method": {"name": "r²SCAN", "program": "dft", "known_error": "On insulators without a U in our tests, it told rightly whether a magnet has a net moment or is an antiferromagnet in 124 of 135, missed measured ordered moments by 0.4 μB on average, and gave an order to 9 of 22 that really have none. Its competing phases and elements may have used any of our builds. Put on one zero, their energies agreed within 0.13 meV per atom in nine of ten, but about one magnetic run in fifty ended in another state."}, "notes": ["The moments are spins alone, and a site's is that within a sphere whose radius is about 0.4 of its atom's shortest bond. That holds only a third to three quarters of a 4d or 5d ion's spin.", "A label such as Rh1 counts that element's sites, in the structure's order."], "caution": "Some of these results are doubtful; see the notes after them.", "structure": {"cell": {"a": 10.118, "c": 13.233}, "sites": [["Ba", "9d", 0.6443, 0, 0], ["Ba", "9e", 0.3262, 0, 0.5], ["Rh", "3a", 0, 0, 0], ["Rh", "6c", 0, 0, 0.2116], ["Rh", "6c", 0, 0, 0.4057], ["O", "9e", 0.8416, 0, 0.5], ["O", "18f", 0.0124, 0.1643, 0.6876], ["O", "18f", 0.0268, 0.8697, 0.1109]], "relaxed_in": "r²SCAN", "starting_structure": "a guess, made by putting other elements into another crystal's structure, and relaxing or resizing it with learned potentials"}, "values": {"magnetic_order": "antiferromagnetic", "kind_of_order_is_decided_in_this_method": true, "net_moment_μB_per_formula_unit": 0.0, "site_moments_μB": {"Rh1": [0.49, -0.49], "Rh2": [0.17, -0.17], "Rh3": [0.13, -0.13], "O3": [0.09, -0.09, 0.04, -0.04]}, "list_of_orders_from_another_structure_or_filling": [{"order": "the ground state's order (spins opposed in 1/3 of the Rh2–Rh2 pairs at 5.97 Å)", "energy_meV_per_magnetic_atom": -58}, {"order": "parallel spins (0.4 μB on only 1/3 of the Rh)", "energy_meV_per_magnetic_atom": 0}, {"order": "spins opposed in all of the Rh2–Rh2 pairs at 5.97 Å", "energy_meV_per_magnetic_atom": 21}, {"order": "no moments", "energy_meV_per_magnetic_atom": 78}]}, "ground_state": {"method": "r²SCAN", "program": "dft", "energy_above_hull_meV_per_atom": 0}, "notes_on_the_results": {"notes": ["By their coarse meshes of k-points, the list's energies can be several meV off.", "Spins are opposed in 1/3 of the Rh1–Rh1 pairs at 7.32 Å and in 2/3 at 10.12 Å. The spins form alternating (101) layers, 7.3 Å apart.", "This is the lowest state found from 16 collinear starts. The list's distances and energies, per magnetic atom, are from rougher runs with fewer k-points, on the structure to which parallel spins first relaxed. With the two compared states relaxed and with the full k-points, this state lies 7.0 meV per magnetic atom below parallel spins. In the list, the states at 0, +21 and +78 are metals. The atoms that count as magnetic here are 1/5 of the Rh.", "Parallel spins gain 88 meV per magnetic atom on leaving the crystal's symmetry, under which the electrons share a degenerate level's orbitals equally. That comes from filling some of those orbitals rather than others, together with the distortion, and mostly from the filling if the atoms hardly move. The comparison of the orders allows for it.", "In its magnetic order, a distortion shifts atoms by up to 0.05 Å, which is averaged out in the structure that is given. Before that averaging, Rh1 has 6 O (2 at 2.04 and 4 at 2.10 Å).", "The list is from before parallel spins gained 88 meV per magnetic atom, so its differences hold much of that gain, and aren't couplings of the spins.", "Holding a net 5 μB per Rh in place of 1 costs 1.5 eV with no atom moved, so that wasn't relaxed.", "Without a U, the gap in r²SCAN of a compound with moments on an open d shell can be several times too narrow.", "The ground state leaves out spin–orbit coupling, which is strong on Rh, and can change or remove the moments, and with them the order and any gap."]}}